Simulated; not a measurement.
{"material": "Amm2 SrNb₆O₁₆(010) on Fm-3m MnSe(100)", "family": "junctions of semiconductors and insulators", "design": {"substrate": "MnSe", "film": "SrNb6O16", "fit": 1}, "method": "One abrupt interface between two stoichiometric slabs in vacuum, at 0 K, with the film strained to the substrate. Indices are on the axes of each space group's standard setting. Each crystal was relaxed beforehand in r²SCAN+rVV10 in VASP. The learned potential PET-MAD ranked its faces and endings, and with D3 chose the arrangement, and but for magnetic metals and some other magnets set the film's thinning and inner displacements and each slab's far face, which DFT holds as they are. r²SCAN+rVV10 in our DFT code (PAW, 480 eV, dipole correction) relaxed up to 6 Å on each side of the interface, and the same atoms of each slab alone, for up to three pairs of endings. The values are those of the pair with the highest work of separation less the cost of its two cuts, which is the potential's less what the bare slabs gain in DFT. Band edges are those of the unstrained bulk crystals in HSE06, plus any spin–orbit shift from r²SCAN in VASP, lined up by the atoms' potentials in each slab's middle, and followed to the interface along any field there.", "check_against_measurements": {"summary": "The valence offsets were compared with published measurements on 103 pairs, whatever face was measured, and the conduction offsets on 40, many of them derived from measured gaps. They were 0.91 and 0.93 eV off (root mean square). Half of the valence offsets were within 0.38 eV, but 19 missed by over 1 eV, and the worst by 3.9 eV. Sorted afterwards, those with a face that is said to be made neutral by a partly filled plane, or with a warning of a field, did no better than predicting no change, and those with a gap of over 6 eV were about 1.2 eV off. The work and the dipole are unchecked. About a fifth of the library was added after this comparison: most of its magnets, ordered alloys and semimetals, every crystal of over 24 atoms, and those with Pr, Nd or a noble gas.", "properties": {"valence offset": {"bar": "missed, with a mean error in a change of 0.92 eV, against a bar of 0.35 and 1.76 for predicting no change", "least_change_taken_as_resolved": "0.95 eV"}, "conduction offset": {"bar": "missed, with a mean error in a change of 0.70 eV, against a bar of 0.35 and 1.42 for predicting no change", "least_change_taken_as_resolved": "0.95 eV"}}}, "known_limit": "Our DFT code often warns that a k-mesh, which is shifted off Γ, lacks the crystal's symmetry. For 107 bulk crystals with that warning, the HSE06 gaps were within 0.1 eV of VASP's. Its effect on the slabs is untested.", "warnings": ["HSE06 can miss a magnet's gap by over 1 eV. It makes those of iron(III)'s and chromium(III)'s oxides too wide, and those of manganese(II)'s compounds too narrow.", "Nothing tests how far the two crystals would react in time, or whether this interface could be grown. Other faces, endings or oxygen contents can give very different values."], "caution": "Some of these results are doubtful; see the notes after them.", "substrate": {"formula": "MnSe", "space_group": "Fm-3m", "lattice_lengths_A": [5.398, 5.398, 5.398], "face": "(100)", "cells_in_the_ending": 1, "outer_planes_before_relaxing": "Mn₂Se₂, Mn₂Se₂ at 2.7 Å", "on_the_relaxed_bare_face": "each element's outermost atom lies at a depth of 0.0 Å for Se and 0.3 Å for Mn", "space_group_note": "The group is that without the spins. The cell was relaxed in a magnetic order of lower symmetry.", "hse06_gap_eV": 2.2, "r2scan_rvv10_gap_without_spin_orbit_coupling_eV": 1.45, "spin_orbit_coupling_included": true, "bare_ionisation_energy_eV": 4.95, "bare_electron_affinity_eV": 2.76}, "film": {"formula": "SrNb6O16", "space_group": "Amm2", "lattice_lengths_A": [3.858, 10.317, 14.805], "face": "(010)", "cells_in_the_ending": 1, "outer_planes_before_relaxing": "O₂, Nb₂O₃ at 0.6 Å, Nb₂O₃ at 1.9 Å, O₃ at 2.5 Å (the cut goes through a plane of O₃, and leaves it partly filled, with O₂)", "on_the_relaxed_bare_face": "each element's outermost atom lies at a depth of 0.0 Å for O, 0.5 Å for Nb and 4.0 Å for Sr", "note": "The lattice lengths are the unstrained crystal's, and the bare levels the strained film's.", "hse06_gap_eV": 3.14, "r2scan_rvv10_gap_without_spin_orbit_coupling_eV": 2.19, "spin_orbit_coupling_included": true, "bare_ionisation_energy_eV": 8.3, "bare_electron_affinity_eV": 5.16}, "fit": "1 cell of SrNb₆O₁₆(010) on 2 of MnSe(100), with [100] along [011], in 58.3 Å² and 164 atoms; the film is strained by +3.1% and −1.0% in the plane and −1.0% along its normal", "values": {"valence_offset_eV": -2.98, "conduction_offset_eV": -2.04, "work_of_separation_J_per_m2": 0.59, "shortest_distance_across_A": 1.98, "interface_dipole_eV": 0.36, "alignment": "staggered (type II), with the lower conduction edge in SrNb₆O₁₆ and the higher valence edge in MnSe"}, "standard_errors": {"valence_offset_eV": 0.2, "conduction_offset_eV": 0.2, "interface_dipole_eV": 0.2}, "definitions": {"valence_offset_eV": "The film's valence edge less the substrate's.", "conduction_offset_eV": "The film's conduction edge less the substrate's.", "work_of_separation_J_per_m2": "The energy to part the interface into two relaxed slabs, with the film still strained.", "shortest_distance_across_A": "The shortest distance between an atom of the substrate and one of the film.", "interface_dipole_eV": "How far joining raises the film's levels against the substrate's, from where a common vacuum level puts them.", "standard_errors": "Rough allowances for tied endings, a field in a slab, charge in r²SCAN's bands or a semimetal's gap on the k-mesh. They aren't statistical, and leave out the method's own error."}, "search": ["the learned potential PET-MAD, with D3's dispersion, relaxed 32 placings of 2 pairs of endings, and has a work of separation of 0.81 J/m² for this one", "MnSe ends, before relaxing and in one cell of its face, in Mn₂Se₂, Mn₂Se₂ at 2.7 Å", "SrNb₆O₁₆ ends, before relaxing and in one cell of its face, in O₂, Nb₂O₃ at 0.6 Å, Nb₂O₃ at 1.9 Å, O₃ at 2.5 Å (the cut goes through a plane of O₃, and leaves it partly filled, with O₂)", "the potential has no spin, and was given Mg in place of Mn"], "other_endings": ["in the same DFT with SrNb₆O₁₆ ending in O, SrNb₂O₄ at 1.3 Å, O₃ at 2.7 Å (the cut goes through a plane of O₃, and leaves it partly filled, with O), which ranks 0.13 J/m² behind: valence offset −3.11 eV, conduction offset −2.17 eV, dipole −0.45 eV and work of separation 0.50 J/m², with a bare ionisation energy of 7.62 eV for SrNb₆O₁₆ and O–Mn nearest across (its joined cell's furthest atom, of Mn, moved 0.76 Å; less sure, for a field in a slab and charge in r²SCAN's own bands)"], "bonding": "shortest distance across 1.98 Å (O–Mn, the film's atom first); contacts within 1.17 times their covalent radii and 0.7 Å of both atoms' shortest: O–Mn 6.9 per nm² at 1.98–2.19 Å, Nb–Se 1.7 per nm² at 2.48 Å", "magnetism": ["bulk MnSe is antiferromagnetic, with 4.4 µB on Mn, which came lowest from 3 collinear starts in VASP's r²SCAN before it was relaxed, by 59 meV for each magnetic atom; longer and non-collinear orders weren't tried, and the real crystal's may differ", "in our DFT code's spheres, which differ from VASP's, its magnetic atoms nearest the interface have 3.8 to 4.1 µB on Mn, against 4.3 µB on Mn at the bare face; inside the slab they have 4.3 to 4.4 µB on Mn", "MnSe's cells are counted as magnetic ones, and its slab's moments needn't cancel", "MnSe's spin–orbit shifts are for one arbitrary direction of its spins", "with spins started as in the bulk, the joined cell has 0.1 µB, and its parts 0.0"], "moments_of_the_structures_atoms_bohr_magnetons": [4.36, 0.02, -4.36, -0.02, 4.38, -0.01, -4.38, 0.01, 4.36, 0.0, -4.36, -0.0, 4.35, -0.0, -4.35, 0.0, 4.35, -0.0, -4.35, 0.0, 4.35, -0.0, -4.35, 0.0, 4.33, -0.0, -4.35, 0.0, 4.38, 0.01, -4.36, -0.01, 4.11, -0.0, -4.24, 0.03, 4.36, 0.02, -4.36, -0.02, 4.38, -0.01, -4.38, 0.01, 4.36, 0.0, -4.36, -0.0, 4.35, -0.0, -4.35, 0.0, 4.35, -0.0, -4.35, 0.0, 4.35, -0.0, -4.35, 0.01, 4.36, 0.01, -4.34, 0.01, 4.3, -0.01, -4.37, 0.0, 4.29, -0.02, -3.82, 0.03, 0.0, -0.0, -0.0, -0.0, -0.0, -0.0, 0.0, 0.0, 0.0, 0.0, -0.0, -0.0, -0.0, 0.0, -0.0, 0.0, -0.0, -0.0, -0.0, -0.0, 0.0, 0.0, 0.0, -0.0, -0.0, 0.0, -0.0, -0.0, -0.0, 0.0, 0.0, -0.0, 0.0, 0.0, 0.0, -0.0, -0.0, 0.0, -0.0, 0.0, -0.0, -0.0, 0.0, -0.0, -0.0, 0.0, 0.0, -0.0, -0.0, 0.0, 0.0, 0.0, -0.0, -0.0, 0.0, -0.0, -0.0, 0.0, 0.0, 0.0, -0.0, -0.0, -0.0, 0.0, -0.0, -0.0, 0.0, 0.0, -0.0, -0.0, 0.0, 0.0, 0.0, -0.0, 0.0, -0.0, 0.0, 0.0, -0.0, -0.0, 0.0, -0.0, -0.03, -0.0, 0.0, -0.0, 0.03, 0.01, -0.02, 0.02, 0.06, -0.02], "structure": {"cell_A": [[3.82, 0.0, 0.0], [0.0, 15.26, 0.0], [0.0, 0.0, 60.48]], "symbols": "Mn Se Mn Se Mn Se Mn Se Mn Se Mn Se Mn Se Mn Se Mn Se Mn Se Mn Se Mn Se Mn Se Mn Se Mn Se Mn Se Mn Se Mn Se Mn Se Mn Se Mn Se Mn Se Mn Se Mn Se Mn Se Mn Se Mn Se Mn Se Mn Se Mn Se Mn Se Mn Se Mn Se Mn Se Mn Se Mn Se O Sr Nb Nb O O O O O O O O Nb Nb O O O O Nb Nb O O O O Sr Nb Nb O O O O O O O O Nb Nb O O O O Nb Nb O O O O Sr Nb Nb O O O O O O O O Nb Nb O O O O Nb Nb O O O O Sr Nb Nb O O O O O O O O Nb Nb O O O O Nb Nb O O O", "substrate_atoms": 72, "positions_from_the_learned_potential_A": [[3.82, 7.61, 7.99], [1.91, 1.88, 7.76], [3.82, 3.79, 7.99], [1.91, 5.69, 7.76], [1.91, 1.88, 10.52], [3.82, 3.79, 10.62], [1.91, 5.7, 10.52], [3.82, 7.6, 10.63], [0.0, 3.79, 13.33], [1.91, 5.7, 13.33], [0.0, 7.6, 13.33], [1.91, 1.88, 13.33], [1.91, 5.7, 16.03], [0.0, 7.61, 16.03], [1.91, 1.88, 16.03], [0.0, 3.79, 16.03], [-0.0, 7.61, 18.73], [1.91, 1.89, 18.73], [0.0, 3.8, 18.73], [1.91, 5.7, 18.73], [1.91, 1.89, 21.43], [0.0, 3.8, 21.43], [1.91, 5.71, 21.43], [-0.0, 7.62, 21.43], [-0.0, 3.81, 24.13], [1.91, 5.71, 24.13], [-0.0, 7.62, 24.13], [1.91, 1.9, 24.13], [1.91, 5.71, 26.94], [0.0, 7.65, 26.83], [1.91, 1.77, 27.02], [0.0, 3.8, 26.79], [1.93, 0.63, 31.72], [1.91, 2.03, 29.63], [3.82, 3.79, 29.4], [1.91, 5.71, 29.67], [3.82, 15.24, 7.99], [1.91, 9.51, 7.76], [3.82, 11.42, 7.99], [1.91, 13.32, 7.76], [1.91, 9.51, 10.52], [3.82, 11.42, 10.62], [1.91, 13.33, 10.52], [3.82, 15.23, 10.63], [-0.0, 11.42, 13.33], [1.91, 13.32, 13.33], [-0.0, 15.23, 13.33], [1.91, 9.51, 13.33], [1.91, 13.33, 16.03], [-0.0, 15.24, 16.03], [1.91, 9.51, 16.03], [-0.0, 11.42, 16.03], [-0.0, 15.24, 18.73], [1.91, 9.52, 18.73], [-0.0, 11.43, 18.73], [1.91, 13.33, 18.73], [1.91, 9.52, 21.43], [-0.0, 11.43, 21.43], [1.91, 13.34, 21.43], [-0.0, 15.25, 21.43], [-0.0, 11.44, 24.13], [1.91, 13.34, 24.13], [-0.0, 15.25, 24.13], [1.91, 9.53, 24.13], [1.91, 13.36, 26.8], [0.0, 15.19, 26.84], [1.91, 9.65, 26.97], [0.0, 11.49, 26.87], [0.0, 7.49, 29.44], [1.91, 9.42, 29.67], [0.0, 10.69, 30.8], [0.02, 13.22, 30.69], [0.01, 6.85, 52.72], [1.9, 11.51, 50.86], [0.01, 8.34, 51.68], [0.04, 5.23, 51.32], [1.92, 8.93, 52.05], [1.93, 5.43, 51.53], [0.02, 3.4, 51.56], [3.82, 12.98, 51.25], [0.02, 7.21, 50.22], [0.0, 10.0, 50.39], [3.81, 0.65, 50.25], [1.91, 13.83, 49.59], [3.81, 14.05, 49.76], [3.75, 2.48, 49.79], [1.91, 2.74, 49.68], [0.01, 4.83, 49.42], [0.01, 12.2, 48.51], [1.9, 10.22, 48.6], [3.77, 10.18, 48.41], [0.0, 6.47, 48.21], [1.92, 6.25, 48.14], [0.01, 8.32, 47.84], [0.02, 2.41, 47.84], [0.02, 14.63, 47.72], [1.92, 3.77, 46.53], [0.03, 0.82, 46.51], [0.11, 12.82, 46.45], [1.93, 1.13, 46.48], [1.93, 13.07, 46.52], [0.05, 10.79, 46.49], [0.01, 5.51, 46.48], [0.02, 14.65, 45.22], [0.02, 2.5, 45.19], [0.0, 8.14, 44.96], [1.92, 5.95, 44.72], [0.02, 6.25, 44.61], [3.72, 10.04, 44.62], [1.9, 10.16, 44.62], [0.01, 12.26, 44.51], [0.0, 4.61, 43.37], [1.9, 2.44, 43.22], [3.72, 2.47, 43.3], [3.81, 13.93, 43.25], [1.92, 13.59, 43.13], [0.0, 0.52, 42.91], [0.02, 10.09, 42.7], [0.02, 7.01, 42.66], [1.92, 11.4, 41.42], [0.03, 8.45, 41.4], [0.11, 5.19, 41.35], [1.93, 8.76, 41.37], [1.93, 5.44, 41.41], [0.05, 3.16, 41.38], [0.01, 13.14, 41.37], [0.02, 7.02, 40.11], [0.02, 10.13, 40.09], [0.0, 0.51, 39.85], [1.92, 13.58, 39.62], [0.02, 13.88, 39.5], [3.72, 2.41, 39.51], [1.9, 2.53, 39.51], [0.01, 4.63, 39.41], [0.0, 12.24, 38.26], [1.9, 10.07, 38.12], [3.72, 10.1, 38.19], [3.81, 6.3, 38.14], [1.92, 5.96, 38.02], [3.82, 8.14, 37.73], [0.02, 2.41, 37.59], [0.02, 14.59, 37.54], [1.92, 3.69, 36.63], [0.03, 0.75, 36.32], [0.06, 12.76, 36.25], [1.93, 1.12, 36.22], [1.93, 13.01, 36.21], [0.02, 10.8, 36.19], [0.01, 5.37, 36.34], [0.02, 14.67, 35.02], [0.02, 2.56, 35.0], [0.02, 7.66, 34.19], [1.92, 5.48, 34.57], [0.01, 5.84, 34.44], [0.02, 9.68, 34.35], [1.93, 9.57, 34.69], [0.02, 12.29, 34.16], [0.01, 4.56, 32.97], [1.93, 2.51, 32.82], [0.02, 2.64, 33.19], [0.02, 13.81, 33.08], [1.93, 14.28, 33.03], [0.02, 0.78, 32.44], [0.02, 10.06, 32.62]], "relaxed_positions_A": [[3.82, 7.61, 7.99], [1.91, 1.88, 7.76], [3.82, 3.79, 7.99], [1.91, 5.69, 7.76], [1.91, 1.88, 10.52], [3.82, 3.79, 10.62], [1.91, 5.7, 10.52], [3.82, 7.6, 10.63], [0.0, 3.79, 13.33], [1.91, 5.7, 13.33], [0.0, 7.6, 13.33], [1.91, 1.88, 13.33], [1.91, 5.7, 16.03], [0.0, 7.61, 16.03], [1.91, 1.88, 16.03], [0.0, 3.79, 16.03], [0.0, 7.61, 18.73], [1.91, 1.89, 18.73], [0.0, 3.8, 18.73], [1.91, 5.7, 18.73], [1.91, 1.89, 21.43], [0.0, 3.8, 21.43], [1.91, 5.71, 21.43], [0.0, 7.62, 21.43], [0.0, 3.81, 24.13], [1.91, 5.71, 24.13], [0.0, 7.62, 24.13], [1.91, 1.9, 24.13], [1.91, 5.69, 26.93], [0.0, 7.65, 26.82], [1.91, 1.76, 26.95], [0.0, 3.79, 26.79], [1.93, 0.49, 31.49], [1.91, 2.07, 29.58], [3.82, 3.84, 29.36], [1.91, 5.71, 29.68], [3.82, 15.24, 7.99], [1.91, 9.51, 7.76], [3.82, 11.42, 7.99], [1.91, 13.32, 7.76], [1.91, 9.51, 10.52], [3.82, 11.42, 10.62], [1.91, 13.33, 10.52], [3.82, 15.23, 10.63], [0.0, 11.42, 13.33], [1.91, 13.32, 13.33], [0.0, 15.23, 13.33], [1.91, 9.51, 13.33], [1.91, 13.33, 16.03], [0.0, 15.24, 16.03], [1.91, 9.51, 16.03], [0.0, 11.42, 16.03], [0.0, 15.24, 18.73], [1.91, 9.52, 18.73], [0.0, 11.43, 18.73], [1.91, 13.33, 18.73], [1.91, 9.52, 21.43], [0.0, 11.43, 21.43], [1.91, 13.34, 21.43], [0.0, 15.25, 21.43], [0.0, 11.44, 24.13], [1.91, 13.34, 24.13], [0.0, 15.25, 24.13], [1.91, 9.53, 24.13], [1.91, 13.35, 26.72], [-0.0, 15.19, 26.83], [1.91, 9.65, 26.92], [0.0, 11.5, 26.86], [0.0, 7.53, 29.4], [1.91, 9.42, 29.64], [0.0, 10.71, 30.72], [0.02, 13.24, 30.68], [0.01, 6.84, 52.72], [1.9, 11.51, 50.86], [0.01, 8.34, 51.68], [0.04, 5.23, 51.32], [1.92, 8.92, 52.05], [1.93, 5.42, 51.53], [0.02, 3.39, 51.56], [3.82, 12.97, 51.25], [0.02, 7.21, 50.22], [0.0, 10.0, 50.39], [3.81, 0.65, 50.25], [1.91, 13.82, 49.59], [3.81, 14.04, 49.76], [3.76, 2.48, 49.79], [1.91, 2.73, 49.68], [0.01, 4.83, 49.42], [0.01, 12.2, 48.51], [1.91, 10.21, 48.6], [3.77, 10.17, 48.41], [0.0, 6.46, 48.21], [1.92, 6.24, 48.14], [0.01, 8.31, 47.84], [0.02, 2.41, 47.84], [0.02, 14.62, 47.72], [1.92, 3.76, 46.53], [0.03, 0.81, 46.51], [0.12, 12.82, 46.45], [1.93, 1.12, 46.48], [1.93, 13.06, 46.52], [0.05, 10.79, 46.49], [0.01, 5.5, 46.48], [0.02, 14.64, 45.22], [0.02, 2.49, 45.2], [0.0, 8.13, 44.96], [1.92, 5.95, 44.72], [0.02, 6.24, 44.61], [3.72, 10.03, 44.62], [1.9, 10.15, 44.62], [0.01, 12.26, 44.51], [0.0, 4.6, 43.37], [1.9, 2.43, 43.22], [3.72, 2.47, 43.3], [3.81, 13.93, 43.25], [1.92, 13.59, 43.13], [0.0, 0.51, 42.91], [0.02, 10.09, 42.7], [0.02, 7.01, 42.66], [1.92, 11.39, 41.42], [0.03, 8.44, 41.4], [0.12, 5.19, 41.35], [1.93, 8.75, 41.37], [1.93, 5.43, 41.41], [0.05, 3.16, 41.38], [0.01, 13.13, 41.37], [0.02, 7.01, 40.11], [0.02, 10.12, 40.09], [0.0, 0.5, 39.85], [1.92, 13.58, 39.62], [0.02, 13.87, 39.5], [3.72, 2.4, 39.51], [1.9, 2.52, 39.51], [0.01, 4.63, 39.41], [0.0, 12.23, 38.26], [1.9, 10.06, 38.12], [3.72, 10.1, 38.19], [3.81, 6.3, 38.14], [1.92, 5.96, 38.02], [3.82, 8.14, 37.76], [0.02, 2.38, 37.6], [0.02, 14.59, 37.55], [1.92, 3.7, 36.58], [0.02, 0.75, 36.29], [0.07, 12.76, 36.25], [1.93, 1.11, 36.21], [1.93, 13.01, 36.23], [0.03, 10.8, 36.23], [0.01, 5.36, 36.36], [0.02, 14.63, 35.02], [0.02, 2.52, 34.96], [0.02, 7.69, 34.2], [1.92, 5.5, 34.63], [0.01, 5.87, 34.44], [0.02, 9.72, 34.32], [1.93, 9.64, 34.67], [0.02, 12.24, 34.19], [0.01, 4.6, 33.0], [1.93, 2.58, 32.78], [0.02, 2.64, 33.13], [0.02, 13.78, 33.1], [1.93, 14.21, 33.05], [0.02, 0.76, 32.47], [0.02, 10.08, 32.59]], "largest_force_eV_per_A": 0.058}, "notes_on_the_results": {"warnings": ["Alone, the slab of SrNb₆O₁₆ carries a field, by which its bare levels were moved 0.24 eV.", "In the slab of SrNb₆O₁₆, the elements' potentials have shifted from the bulk's by amounts that differ by 0.32 eV, and their mean places its edges.", "SrNb₆O₁₆'s bare levels, and so the dipole, are those of its partly filled plane, and may be far from a real surface's. So may the line-up, where the crystals hardly bond.", "In r²SCAN's narrower gaps the two crystals' bands overlap, so charge that passes between them may make the offsets too small.", "The joined cell has rearranged, moving an atom of Mn in MnSe by 2.8 Å, and another search could end elsewhere.", "Alone, the slab of SrNb₆O₁₆ has rearranged, moving an atom of O by 1.3 Å. Its bare levels are that slab's, and the work is measured against it."]}, "run_times": ["structure search with the learned potential PET-MAD and D3 (164 atoms): 532 s on 16 vCPUs (AMD EPYC).", "r²SCAN+rVV10 potentials and edges of a bulk crystal in our DFT code, 2 runs (4 to 23 atoms): 10 s each on 16 vCPUs (AMD EPYC).", "HSE06 band edges of a bulk crystal in our DFT code (4 atoms): 18 s on 16 vCPUs (AMD EPYC).", "HSE06 band edges of a bulk crystal in our DFT code (23 atoms): 8 s on 60 vCPUs (AMD EPYC).", "r²SCAN+rVV10 relaxation of a slab in our DFT code (164 atoms): 1,001 s on 60 vCPUs (Intel Xeon).", "r²SCAN+rVV10 single point of a slab in our DFT code, 2 runs (164 atoms): 329 to 361 s each on 60 vCPUs (Intel Xeon).", "r²SCAN+rVV10 relaxation of a slab in our DFT code, 4 runs (72 to 164 atoms): 184 to 2,075 s each on 16 vCPUs (Intel Xeon).", "r²SCAN+rVV10 single point of a slab in our DFT code, 3 runs (72 to 92 atoms): 85 to 183 s each on 16 vCPUs (Intel Xeon).", "r²SCAN+rVV10 relaxation of a slab in our DFT code, with no result as it stopped with an error, 2 runs: 500 to 1,021 s each on 16 vCPUs (Intel Xeon)."]}